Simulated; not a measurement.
{"material": "R-3m Ti₈C₅(0001) on Fm-3m BaS(100)", "family": "metals on semiconductors and insulators", "design": {"substrate": "BaS", "film": "Ti8C5", "fit": 1}, "method": "One abrupt interface between two stoichiometric slabs in vacuum, at 0 K, with the film strained to the substrate. Indices are on the axes of each space group's standard setting. Each crystal was relaxed beforehand in r²SCAN+rVV10 in VASP. The learned potential PET-MAD ranked its faces and endings, and with D3 chose the arrangement, and but for magnetic metals and some other magnets set the film's thinning and inner displacements and each slab's far face, which DFT holds as they are. r²SCAN+rVV10 in our DFT code (PAW, 480 eV, dipole correction) relaxed up to 6 Å on each side of the interface, and the same atoms of each slab alone, for up to three pairs of endings. The values are those of the pair with the highest work of separation less the cost of its two cuts, which is the potential's less what the bare slabs gain in DFT. Band edges are those of the unstrained bulk crystals in HSE06, plus any spin–orbit shift from r²SCAN in VASP, lined up by the atoms' potentials in each slab's middle, and followed to the interface along any field there.", "check_against_measurements": {"summary": "The barriers were compared with published measurements on 249 pairs, whatever face was measured and with a pair's two barriers related by its measured gap, and were 0.45 eV off for electrons and 0.53 for holes (root mean square), with the largest misses on wide gaps. Their differences between two substrates under one metal beat predicting none, though for electrons only narrowly without the gaps of over 5 eV, but those between two metals on one substrate didn't: they were 0.44 eV off against 0.38, though 70% of those measured at 0.2 eV or more had the right sign. The works were compared with those of 62 pairs, mostly from liquid drops on ceramics or glass and then raised by 28% (the median by which the solid metals' calculated surface energies exceed their liquids' measured surface tensions), and were 0.76 J/m² too high on average, most of all on nitrides, SiC and diamond, and their differences were worse than predicting none (1.04 against 0.54 J/m²). The dipole is unchecked. Where two metals' barriers were calculated to differ by 0.65 eV or more, the measured difference was typically a third of that, so a ranking of metals is the calculation's, and may not hold in real contacts. The 25 electron barriers that were calculated at 0.6 eV or less, with 1.5 eV or more for holes, were 0.5 eV too low on average. About a fifth of the library was added after this comparison: most of its magnets, ordered alloys and semimetals, every crystal of over 24 atoms, and those with Pr, Nd or a noble gas. Eleven electron barriers with those metals, seven of them Cr's, were then 0.77 eV off, or 0.43 without Cr on BN, which was 2.2 eV too low. Three more were stopped unfinished.", "properties": {"electron barrier": {"bar": "missed, with an error in a change of substrate of 0.63 eV, against a bar of 0.40 and 1.31 for predicting no change", "least_change_taken_as_resolved": "0.65 eV"}, "hole barrier": {"bar": "missed, with an error in a change of substrate of 0.80 eV, against a bar of 0.40 and 1.71 for predicting no change", "least_change_taken_as_resolved": "0.8 eV"}}, "failed": {"a barrier's change between two metals on one substrate": "an error of 0.44 eV, against a bar of 0.40 and 0.38 for predicting no change", "work of separation": "an error in a change of 1.04 J/m², against a bar of 0.45 and 0.54 for predicting no change"}}, "known_limit": "Against measurements of liquid metals on crystals with a gap, this method's works of separation did worse than predicting no change. They are those of ideal, clean faces, and can be many times the measured ones, above all on diamond, SiC and nitrides. Our DFT code often warns that a k-mesh, which is shifted off Γ, lacks the crystal's symmetry. For 107 bulk crystals with that warning, the HSE06 gaps were within 0.1 eV of VASP's. Its effect on the slabs is untested.", "warnings": ["Nothing tests how far the two crystals would react in time, or whether this interface could be grown. Other faces, endings or oxygen contents can give very different values."], "caution": "Some of these results are doubtful; see the notes after them.", "substrate": {"formula": "BaS", "space_group": "Fm-3m", "lattice_lengths_A": [6.388, 6.388, 6.388], "face": "(100)", "cells_in_the_ending": 1, "outer_planes_before_relaxing": "BaS, BaS at 3.2 Å", "on_the_relaxed_bare_face": "each element's outermost atom lies at a depth of 0.0 Å for Ba and 0.0 Å for S", "hse06_gap_eV": 3.07, "r2scan_rvv10_gap_without_spin_orbit_coupling_eV": 2.5, "spin_orbit_coupling_included": true, "bare_ionisation_energy_eV": 4.92, "bare_electron_affinity_eV": 1.85}, "film": {"formula": "Ti8C5", "space_group": "R-3m", "lattice_lengths_A": [6.117, 6.117, 14.826], "face": "(0001)", "cells_in_the_ending": 1, "outer_planes_before_relaxing": "Ti₄, C₄ at 1.2 Å, Ti₄ at 2.3 Å", "on_the_relaxed_bare_face": "each element's outermost atom lies at a depth of 0.0 Å for Ti and 1.0 Å for C", "note": "The lattice lengths are the unstrained crystal's, and the bare levels the strained film's.", "bare_work_function_eV": 4.66}, "fit": "3 cells of Ti₈C₅(0001) on 5 of BaS(100), with [11-20] along [001], in 102.0 Å² and 177 atoms; the film is strained by +4.4% and +0.5% in the plane and −1.2% along its normal", "values": {"electron_barrier_eV": 0.02, "hole_barrier_eV": 3.05, "work_of_separation_J_per_m2": 1.28, "shortest_distance_across_A": 2.48, "interface_dipole_eV": 2.79}, "standard_errors": {"electron_barrier_eV": 0.2, "hole_barrier_eV": 0.2, "interface_dipole_eV": 0.2}, "definitions": {"electron_barrier_eV": "The substrate's conduction edge less the Fermi level.", "hole_barrier_eV": "The Fermi level less the substrate's valence edge.", "work_of_separation_J_per_m2": "The energy to part the interface into two relaxed slabs, with the film still strained.", "shortest_distance_across_A": "The shortest distance between an atom of the substrate and one of the film.", "interface_dipole_eV": "How far joining raises the film's levels against the substrate's, from where a common vacuum level puts them.", "standard_errors": "Rough allowances for tied endings, a field in a slab, charge in r²SCAN's bands or a semimetal's gap on the k-mesh. They aren't statistical, and leave out the method's own error."}, "search": ["the learned potential PET-MAD, with D3's dispersion, relaxed 32 placings of 2 pairs of endings, and has a work of separation of 1.57 J/m² for this one", "BaS ends, before relaxing and in one cell of its face, in BaS, BaS at 3.2 Å", "Ti₈C₅ ends, before relaxing and in one cell of its face, in Ti₄, C₄ at 1.2 Å, Ti₄ at 2.3 Å"], "other_endings": ["in the same DFT with Ti₈C₅ ending in C, Ti₄ at 1.3 Å, C₄ at 2.5 Å, which ranks 0.22 J/m² behind: electron barrier −0.08 eV, hole barrier 3.15 eV, dipole +2.93 eV and work of separation 1.04 J/m², with a bare work function of 4.71 eV for Ti₈C₅ and C–Ba nearest across (its joined cell's furthest atom, of S, moved 1.83 Å; less sure, for charge in r²SCAN's own bands, a negative barrier and a rearranged joined cell)"], "bonding": "shortest distance across 2.48 Å (Ti–S, the film's atom first); contacts within 1.17 times their covalent radii and 0.7 Å of both atoms' shortest: Ti–S 12.7 per nm² at 2.48–2.87 Å, Ti–Ba 2.9 per nm² at 2.78–3.21 Å", "structure": {"cell_A": [[4.517, 4.517, 0.0], [-13.551, 9.034, 0.0], [0.0, 0.0, 46.08]], "symbols": "Ba S Ba S Ba S Ba S Ba S Ba S Ba S Ba S Ba S Ba S Ba S Ba S Ba S Ba S Ba S Ba S Ba S Ba S Ba S Ba S Ba S Ba S Ba S Ba S Ba S Ba S Ba S Ba S Ba S Ba S C Ti Ti Ti Ti C C C C Ti Ti Ti Ti C Ti Ti Ti Ti C C C C Ti Ti Ti Ti C Ti Ti Ti Ti C C C C Ti Ti Ti Ti C Ti Ti Ti Ti C C C C Ti Ti Ti Ti C Ti Ti Ti Ti C C C C Ti Ti Ti Ti C Ti Ti Ti Ti C C C C Ti Ti Ti Ti C Ti Ti Ti Ti C C C C Ti Ti Ti Ti C Ti Ti Ti Ti C C C C Ti Ti Ti Ti C Ti Ti Ti Ti C C C C Ti Ti Ti Ti", "substrate_atoms": 60, "positions_from_the_learned_potential_A": [[-6.77, 11.29, 7.11], [-9.03, 9.04, 7.12], [-9.03, 9.04, 10.25], [-6.77, 11.3, 10.24], [-6.78, 11.29, 13.46], [-9.03, 9.03, 13.46], [-9.03, 9.03, 16.66], [-6.78, 11.29, 16.66], [-6.8, 11.32, 19.77], [-9.0, 8.99, 19.9], [-9.06, 9.06, 23.02], [-6.69, 11.2, 23.89], [-2.26, 6.78, 7.11], [-4.51, 4.52, 7.12], [-4.51, 4.52, 10.25], [-2.26, 6.78, 10.24], [-2.26, 6.78, 13.46], [-4.52, 4.52, 13.46], [-4.52, 4.52, 16.66], [-2.26, 6.78, 16.66], [-2.26, 6.77, 19.82], [-4.51, 4.51, 19.82], [-4.51, 4.48, 22.87], [-2.31, 6.79, 23.38], [-6.77, 6.78, 7.11], [-4.51, 9.04, 7.12], [-4.51, 9.04, 10.25], [-6.77, 6.78, 10.24], [-6.78, 6.78, 13.46], [-4.52, 9.03, 13.46], [-4.52, 9.03, 16.66], [-6.78, 6.78, 16.66], [-6.77, 6.77, 19.73], [-4.54, 9.05, 19.86], [-4.51, 9.03, 22.93], [-6.51, 6.54, 23.86], [-11.29, 11.29, 7.11], [-13.55, 9.04, 7.12], [0.0, 0.0, 10.25], [2.26, 2.26, 10.24], [2.26, 2.26, 13.46], [0.0, 0.0, 13.46], [0.0, 0.0, 16.66], [2.26, 2.26, 16.66], [-11.29, 11.28, 19.9], [4.51, 4.52, 19.93], [4.49, 4.53, 23.2], [2.23, 2.26, 23.06], [-2.26, 2.26, 7.11], [0.0, 4.52, 7.12], [0.0, 4.52, 10.25], [-2.26, 2.26, 10.24], [-2.26, 2.26, 13.46], [-0.0, 4.52, 13.46], [-0.0, 4.52, 16.66], [-2.26, 2.26, 16.66], [-2.23, 2.24, 19.73], [-0.01, 4.54, 19.84], [0.01, 4.5, 22.93], [-2.41, 2.46, 23.94], [-1.05, 7.87, 38.97], [0.14, 6.67, 37.84], [-1.16, 1.38, 37.84], [0.92, 3.46, 37.84], [-2.03, 4.33, 37.77], [1.48, 5.34, 36.8], [-3.78, 3.83, 36.69], [-1.53, 6.09, 36.69], [-0.78, 3.08, 36.67], [-1.02, 7.84, 35.5], [-3.27, 5.57, 35.56], [-0.33, 4.81, 35.53], [-2.51, 2.64, 35.53], [-2.06, 4.35, 34.26], [-0.85, 3.16, 32.97], [-3.76, 3.89, 32.98], [-1.59, 6.05, 32.98], [1.44, 5.37, 32.97], [-1.06, 7.88, 31.83], [-0.31, 4.87, 31.82], [-2.57, 2.61, 31.83], [-3.32, 5.62, 31.82], [-2.06, 4.36, 30.68], [0.23, 6.58, 30.68], [-1.37, 1.33, 30.67], [0.97, 3.68, 30.67], [1.43, 5.37, 29.4], [2.62, 4.14, 28.11], [-0.24, 4.9, 28.08], [-2.63, 2.55, 28.16], [-1.1, 7.91, 28.02], [-2.06, 4.38, 26.96], [-1.32, 1.38, 27.0], [0.95, 3.61, 26.86], [0.16, 6.63, 26.9], [1.5, 5.41, 25.85], [-0.87, 3.09, 25.9], [-3.74, 3.82, 25.91], [-1.62, 6.12, 25.81], [0.46, 1.84, 38.97], [-11.9, 9.68, 37.84], [-8.68, 8.9, 37.84], [-6.6, 10.99, 37.84], [-9.56, 11.86, 37.77], [-10.56, 8.35, 36.8], [2.24, 2.33, 36.69], [-0.02, 0.06, 36.69], [-8.31, 10.61, 36.67], [0.48, 1.82, 35.5], [2.76, 4.06, 35.56], [-7.86, 12.34, 35.53], [-10.04, 10.17, 35.53], [-9.58, 11.88, 34.26], [-8.38, 10.68, 32.97], [2.26, 2.38, 32.98], [4.44, 4.54, 32.98], [-10.6, 8.39, 32.97], [0.44, 1.86, 31.83], [-7.84, 12.39, 31.82], [-10.1, 10.14, 31.83], [2.7, 4.11, 31.82], [-9.59, 11.89, 30.68], [-11.82, 9.59, 30.68], [-8.9, 8.85, 30.67], [-6.56, 11.21, 30.67], [-10.59, 8.4, 29.41], [-9.37, 7.21, 28.14], [-7.79, 12.47, 28.18], [-10.13, 10.06, 28.1], [0.46, 1.89, 28.06], [-9.62, 11.86, 27.0], [-8.86, 8.89, 26.9], [-6.61, 11.14, 27.08], [-11.83, 9.67, 26.9], [-10.66, 8.3, 25.88], [-8.3, 10.71, 25.93], [2.24, 2.37, 25.74], [4.43, 4.57, 26.04], [-7.07, 9.37, 38.97], [-5.88, 8.18, 37.84], [-2.66, 7.4, 37.84], [-5.1, 4.96, 37.84], [-8.05, 5.84, 37.77], [-4.54, 6.84, 36.8], [-5.29, 9.86, 36.69], [-7.55, 7.59, 36.69], [-6.8, 4.59, 36.67], [-7.05, 9.35, 35.5], [-9.29, 7.07, 35.56], [-6.36, 6.32, 35.53], [-4.02, 8.66, 35.53], [-8.08, 5.86, 34.26], [-6.87, 4.66, 32.97], [-5.27, 9.91, 32.98], [-7.61, 7.55, 32.98], [-4.58, 6.88, 32.97], [-7.08, 9.38, 31.83], [-6.33, 6.37, 31.82], [-4.07, 8.63, 31.83], [-9.34, 7.12, 31.82], [-8.08, 5.86, 30.68], [-5.79, 8.08, 30.68], [-2.88, 7.35, 30.67], [-5.05, 5.19, 30.67], [-4.58, 6.88, 29.38], [-3.39, 5.69, 28.07], [-6.25, 6.4, 28.11], [-4.12, 8.55, 28.08], [-7.13, 9.35, 28.09], [-8.11, 5.87, 26.97], [-2.84, 7.4, 26.85], [-5.09, 5.12, 26.87], [-5.85, 8.14, 26.9], [-4.63, 6.88, 25.76], [-6.88, 4.69, 25.82], [-5.39, 9.97, 25.92], [-7.6, 7.58, 25.89]], "relaxed_positions_A": [[-6.77, 11.29, 7.11], [-9.03, 9.04, 7.12], [-9.03, 9.04, 10.25], [-6.77, 11.3, 10.24], [-6.78, 11.29, 13.46], [-9.03, 9.03, 13.46], [-9.03, 9.03, 16.66], [-6.78, 11.29, 16.66], [-6.82, 11.33, 19.77], [-9.0, 8.98, 19.83], [-9.1, 9.14, 22.95], [-6.78, 11.31, 23.88], [-2.26, 6.78, 7.11], [-4.51, 4.52, 7.12], [-4.51, 4.52, 10.25], [-2.26, 6.78, 10.24], [-2.26, 6.78, 13.46], [-4.52, 4.52, 13.46], [-4.52, 4.52, 16.66], [-2.26, 6.78, 16.66], [-2.27, 6.8, 19.77], [-4.51, 4.52, 19.84], [-4.48, 4.52, 22.89], [-2.51, 7.09, 23.76], [-6.77, 6.78, 7.11], [-4.51, 9.04, 7.12], [-4.51, 9.04, 10.25], [-6.77, 6.78, 10.24], [-6.78, 6.78, 13.46], [-4.52, 9.03, 13.46], [-4.52, 9.03, 16.66], [-6.78, 6.78, 16.66], [-6.77, 6.77, 19.73], [-4.52, 9.04, 19.82], [-4.59, 9.18, 22.89], [-6.52, 6.57, 23.86], [-11.29, 11.29, 7.11], [-13.55, 9.04, 7.12], [0.0, 0.0, 10.25], [2.26, 2.26, 10.24], [2.26, 2.26, 13.46], [0.0, 0.0, 13.46], [0.0, 0.0, 16.66], [2.26, 2.26, 16.66], [-11.3, 11.29, 19.91], [4.5, 4.52, 19.93], [4.47, 4.53, 23.18], [2.23, 2.25, 23.05], [-2.26, 2.26, 7.11], [0.0, 4.52, 7.12], [0.0, 4.52, 10.25], [-2.26, 2.26, 10.24], [-2.26, 2.26, 13.46], [0.0, 4.52, 13.46], [0.0, 4.52, 16.66], [-2.26, 2.26, 16.66], [-2.24, 2.24, 19.75], [-0.05, 4.57, 19.82], [0.08, 4.43, 22.91], [-2.36, 2.4, 23.93], [-1.02, 7.83, 38.97], [0.17, 6.64, 37.84], [-1.13, 1.34, 37.84], [0.95, 3.42, 37.84], [-2.01, 4.3, 37.77], [1.51, 5.3, 36.8], [-3.76, 3.8, 36.7], [-1.51, 6.05, 36.69], [-0.76, 3.05, 36.67], [-1.0, 7.81, 35.5], [-3.24, 5.53, 35.56], [-0.31, 4.78, 35.53], [-2.49, 2.6, 35.53], [-2.03, 4.32, 34.26], [-0.83, 3.12, 32.97], [-3.74, 3.85, 32.98], [-1.56, 6.01, 32.98], [1.47, 5.34, 32.97], [-1.04, 7.84, 31.83], [-0.28, 4.83, 31.83], [-2.54, 2.57, 31.83], [-3.3, 5.58, 31.83], [-2.04, 4.32, 30.68], [0.25, 6.54, 30.68], [-1.35, 1.29, 30.67], [1.0, 3.65, 30.67], [1.46, 5.33, 29.4], [2.64, 4.12, 28.11], [-0.22, 4.89, 28.13], [-2.59, 2.51, 28.17], [-1.06, 7.91, 28.03], [-2.05, 4.34, 27.02], [-1.3, 1.34, 26.96], [0.96, 3.58, 26.86], [0.19, 6.63, 26.94], [1.46, 5.4, 25.85], [-0.86, 3.12, 25.89], [-3.71, 3.8, 25.9], [-1.57, 6.08, 25.84], [0.48, 1.81, 38.97], [-11.88, 9.65, 37.84], [-8.66, 8.87, 37.84], [-6.58, 10.95, 37.84], [-9.54, 11.83, 37.77], [-10.54, 8.31, 36.8], [2.26, 2.29, 36.7], [-0.0, 0.03, 36.69], [-8.29, 10.58, 36.67], [0.5, 1.79, 35.5], [2.78, 4.03, 35.56], [-7.84, 12.31, 35.53], [-10.02, 10.13, 35.53], [-9.56, 11.85, 34.26], [-8.36, 10.65, 32.97], [2.28, 2.35, 32.98], [4.46, 4.51, 32.98], [-10.58, 8.35, 32.97], [0.47, 1.82, 31.83], [-7.81, 12.36, 31.83], [-10.07, 10.1, 31.83], [2.73, 4.08, 31.83], [-9.57, 11.85, 30.68], [-11.79, 9.56, 30.68], [-8.88, 8.82, 30.67], [-6.53, 11.17, 30.67], [-10.58, 8.36, 29.4], [-9.36, 7.16, 28.14], [-7.76, 12.42, 28.16], [-10.14, 10.05, 28.1], [0.48, 1.87, 28.05], [-9.59, 11.86, 26.97], [-8.83, 8.87, 26.93], [-6.59, 11.11, 27.04], [-11.84, 9.64, 26.88], [-10.6, 8.29, 25.87], [-8.3, 10.65, 25.91], [2.26, 2.34, 25.72], [4.44, 4.57, 25.96], [-7.04, 9.34, 38.97], [-5.86, 8.14, 37.84], [-2.64, 7.36, 37.84], [-5.08, 4.93, 37.84], [-8.03, 5.81, 37.77], [-4.51, 6.81, 36.8], [-5.27, 9.82, 36.7], [-7.53, 7.56, 36.69], [-6.78, 4.55, 36.67], [-7.02, 9.31, 35.5], [-9.27, 7.04, 35.56], [-6.33, 6.28, 35.53], [-4.0, 8.62, 35.53], [-8.05, 5.82, 34.26], [-6.85, 4.63, 32.97], [-5.24, 9.88, 32.98], [-7.59, 7.52, 32.98], [-4.56, 6.84, 32.97], [-7.06, 9.35, 31.83], [-6.31, 6.34, 31.83], [-4.05, 8.6, 31.83], [-9.32, 7.09, 31.83], [-8.06, 5.83, 30.68], [-5.77, 8.05, 30.68], [-2.85, 7.31, 30.67], [-5.03, 5.15, 30.67], [-4.56, 6.86, 29.38], [-3.38, 5.66, 28.08], [-6.24, 6.37, 28.08], [-4.1, 8.53, 28.09], [-7.09, 9.34, 28.09], [-8.08, 5.85, 26.96], [-2.8, 7.36, 26.92], [-5.07, 5.1, 26.82], [-5.83, 8.12, 26.89], [-4.55, 6.89, 25.73], [-6.88, 4.6, 25.77], [-5.35, 9.93, 25.91], [-7.58, 7.57, 25.87]], "largest_force_eV_per_A": 0.064}, "notes_on_the_results": {"warnings": ["The Fermi level has reached r²SCAN's own conduction band, whose carriers hold it back, so the barriers are less sure. The edges are read just behind the relaxed atoms."]}, "run_times": ["structure search with the learned potential PET-MAD and D3 (177 atoms): 287 s on 16 vCPUs (AMD EPYC).", "r²SCAN+rVV10 potentials and edges of a bulk crystal in our DFT code (2 atoms): 5 s on 16 vCPUs (AMD EPYC).", "HSE06 band edges of a bulk crystal in our DFT code (2 atoms): 8 s on 16 vCPUs (AMD EPYC).", "r²SCAN+rVV10 relaxation of a slab in our DFT code, 5 runs (60 to 177 atoms): 74 to 2,129 s each on 16 vCPUs (Intel Xeon).", "r²SCAN+rVV10 single point of a slab in our DFT code, 5 runs (60 to 177 atoms): 56 to 720 s each on 16 vCPUs (AMD EPYC, Intel Xeon)."]}